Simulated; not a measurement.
{"series": "Adsorption of EtOH on α-Al₂O₃(1-102)", "what_changes": "how the surface is ended", "about": "These values are gathered from the members' own records, and the series may have further members that aren't given here. A pair of members is compared in the methods that have both. The methods disagree on it if two put it in opposite orders, each by more than any stated margin, and it's otherwise too close to tell if one is within that margin. Signs are counted likewise. A percentage is null where the mean size is within the margin. Agreement between methods doesn't show that they're right.", "quantities": [{"quantity": "adsorption energy, in eV", "methods_and_checks": ["Plane-wave PAW DFT, with one adsorbate in a periodic slab's cell. A learned potential proposed the poses, r²SCAN+rVV10 relaxed the best, and the other functionals took its lowest structure, which they relaxed again on metals and left as it was elsewhere, so another form may be lower in them. Each value is for the lowest structure found in which the adsorbate stays whole, counted from the clean slab and the free adsorbate, and is negative for binding. A member that reacted in every start, or in effect in its lowest structure, is missing. Reactions weren't searched for and no barrier was calculated, so a member with no remark on a lower product may be only metastable too. Members can also differ in their cell, as each one's coverage shows, and unlike surfaces in their slab's thickness and in how fully they're ended."], "members": [{"member": "bare α-Al₂O₃(1-102)", "note": "0.8 per nm²; O bonded to the surface's Al at 1.91 Å, hydrogen-bonded", "r²SCAN+rVV10": -1.94, "rev-vdW-DF2": -1.76, "RPBE-D3": -1.66, "HSE06-D3": -1.9, "ωB97M-V": -1.93}, {"member": "fluorinated α-Al₂O₃(1-102), with 8.2 terminal F and 8.2 bridging F per nm²", "note": "0.8 per nm²; O bonded to the surface's Al at 1.83 Å, hydrogen-bonded, with 2 Al–O and 1 Al–F bonds of the slab opened; counted from a metastable form of the clean slab; its class is unchecked against measurements", "r²SCAN+rVV10": -2.35, "rev-vdW-DF2": -2.11, "RPBE-D3": -1.95, "HSE06-D3": -2.22, "ωB97M-V": -2.33}, {"member": "hydroxylated α-Al₂O₃(1-102), with 4.1 terminal OH and 4.1 bridging OH per nm²", "note": "0.8 per nm²; O bonded to the surface's Al at 1.93 Å, hydrogen-bonded; counted from a metastable form of the clean slab; its class is unchecked against measurements", "r²SCAN+rVV10": -1.9, "rev-vdW-DF2": -1.65, "RPBE-D3": -1.58, "HSE06-D3": -1.81, "ωB97M-V": -1.87}], "agreement": {"margin": 0.05, "all methods": {"on_each_member's_sign": {"agree": 3, "disagree": 0}, "on_each_pair's_order": {"agree": 2, "disagree": 0, "too_close_to_tell": 1}}, "rev-vdW-DF2 against r²SCAN+rVV10": {"on_each_member's_sign": {"agree": 3, "disagree": 0}, "on_each_pair's_order": {"agree": 2, "disagree": 0, "too_close_to_tell": 1}, "mean_difference": 0.223, "mean_absolute_difference_as_percent_of_the_mean_size": 10.8, "mean_absolute_difference_in_changes_between_members_as_percent_of_their_mean_size": 15.6}, "RPBE-D3 against r²SCAN+rVV10": {"on_each_member's_sign": {"agree": 3, "disagree": 0}, "on_each_pair's_order": {"agree": 2, "disagree": 0, "too_close_to_tell": 1}, "mean_difference": 0.333, "mean_absolute_difference_as_percent_of_the_mean_size": 16.2, "mean_absolute_difference_in_changes_between_members_as_percent_of_their_mean_size": 26.7}, "HSE06-D3 against r²SCAN+rVV10": {"on_each_member's_sign": {"agree": 3, "disagree": 0}, "on_each_pair's_order": {"agree": 2, "disagree": 0, "too_close_to_tell": 1}, "mean_difference": 0.0867, "mean_absolute_difference_as_percent_of_the_mean_size": 4.2, "mean_absolute_difference_in_changes_between_members_as_percent_of_their_mean_size": 20.0}, "ωB97M-V against r²SCAN+rVV10": {"on_each_member's_sign": {"agree": 3, "disagree": 0}, "on_each_pair's_order": {"agree": 2, "disagree": 0, "too_close_to_tell": 1}, "mean_difference": 0.02, "mean_absolute_difference_as_percent_of_the_mean_size": 1.0, "mean_absolute_difference_in_changes_between_members_as_percent_of_their_mean_size": 4.4}}}]}